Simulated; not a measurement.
{"reaction": "GeH4 + SiH3N(CH3)2 → GeH3N(CH3)2 + SiH4", "what": "Exchange of ligands in the gas: H on Ge changes places with N(CH3)2 on the Si of SiH3N(CH3)2.", "about": "One reaction of two uncharged molecules in the gas. The first is a precursor for atomic layer or chemical vapour deposition, a fragment of one or the product of its earlier exchanges, and the other a co-reactant, etchant, by-product or radical that it may meet. Such reactions run where doses overlap, and are only analogues of those on a surface. The reaction was listed by rule, so the same pair may react faster in another way, and its molecules may never have been made. Each is taken as a monomer, though some, such as BH3 and many of Al's, dimerise. Formulas show which atoms are joined, and no multiple bonds.", "method": {"program": "PySCF 2.15.1, in Gaussian basis sets with density fitting. Elements beyond Kr have scalar-relativistic core potentials, and lighter ones no relativity.", "search": "The learned potential OrbMol-v2 searched each molecule's shapes, conformers and spins. It sought the path from random guesses with the bonds half made, and by drawing the free molecules together, and followed each saddle down on both sides. Isomers of one complex are taken to interconvert freely.", "structures": "The lowest few forms of each molecule and the lowest path's saddles were relaxed in ωB97X-D3(BJ), in def2-TZVP with def2-SVP on C and H. So were that path's intermediates, and the reactants' complex and the deepest one where the potential binds them by over 34 kJ/mol, in one whole spin. That functional also gave the harmonic vibrations (by finite differences), the dipoles, the Mayer bond orders and the Hirshfeld charges, whose free atoms are spherical, spin-restricted Hartree–Fock ones.", "energies": "Single points on those structures in def2-TZVPD, with no counterpoise correction. ωB97M-V is the main method, and each molecule has the spin that is lowest in it. Open shells are unrestricted, and so is a singlet saddle, pair's complex or molecule with a partly filled d shell, where ωB97X-D3(BJ) finds that lower. Those states were tested for stability only in that functional, from which the others start. The d⁰ molecules of Cr, Ru and Os were tested too, unless a doubt says otherwise, but are taken as open shells only where all four functionals prefer that by 8 kJ/mol or more, since exact exchange favours it. Other singlet molecules are restricted and untested. r²SCAN has no exact exchange, and usually puts barriers too low. Spin–orbit coupling is left out, but for the levels of free O, OH and halogen atoms, which are from separate first-order PBE0 runs in our DFT code.", "CCSD(T)": "On restricted Hartree–Fock orbitals with a frozen core, in def2-TZVPP, plus MP2's change on going to def2-QZVPP. It isn't extrapolated to a complete basis. Transition metals' outer s and p shells, and the d shells of Ga to Br and In to I, are correlated in these valence bases with no counterpoise correction, which overbinds their saddles and complexes (by up to 26 kJ/mol, or 39%, in a few tests in MP2).", "thermal_terms": "Ideal gases at 1 bar, of rigid rotors with unscaled harmonic vibrations, each in one conformer. The entropy of modes under about 100 cm⁻¹ is damped by Grimme's formula. All the methods share these terms.", "rates": "Transition-state theory from the free reactants over each saddle, with Eckart's tunnelling. That is in series with their meeting, as hard spheres 5 Å across, and with the products' parting, by detailed balance with such a meeting (or for a single product, with its falling apart at kT/h). They're forward rates, in the limit of high pressure, with any complex in a steady state. An error of 10 kJ/mol changes one eightfold at 300 °C. The shared entropies' error can be tenfold too, and isn't in the spread."}, "known_errors": ["Against measurements on small molecules, ωB97M-V missed three of our five marks. Its reaction enthalpies are off by 7 kJ/mol on average (8%) in 27 cases with no transition metal, which passed, and by 20 (24%) in 14 with one, which missed. Its 16 rates of abstraction are off threefold on average, which passed. Its 12 other rates are off twentyfold, and their changes between like cases by 106%, which missed. The worst are its only two of transition metals: Ti(NMe2)4 with NH3 is ten million times too slow, for no known reason, and Fe(CO)4 with H2, which changes spin, 20,000 times too fast. Its 20 activation energies are off by 7 kJ/mol (42%), which missed. In that order CCSD(T), which lacks that Ti case, is off by 6%, 16%, elevenfold, eightfold and 21%. Four more cases have no calculated rate. Nearly all the rates are of silanes and germanes, and none is of Mo, W, Ru, Rh or Ir, nor of an exchange between centres, a silylation, an addition to an oxo or a transfer of O.", "In 47 random cases with a rate, most of them small, a separate search from other random starts gave one over ten times higher in 1 (2%), by 300,000 times, and over ten times lower in 2.", "DFT refines only the potential's lowest saddle for a stage, unless that fails. "], "molecules": {"GeH4": {"spin": "singlet", "reacting_bonds": ["Ge–H 1.53 Å, order 0.96"], "charges_e": ["Ge +0.24"], "dipole_D": 0.0, "symmetry_number": 12}, "SiH3N(CH3)2": {"spin": "singlet", "reacting_bonds": ["Si–N 1.72 Å, order 1.11"], "charges_e": ["Si +0.34"], "dipole_D": 1.06, "symmetry_number": 1}, "GeH3N(CH3)2": {"spin": "singlet", "reacting_bonds": ["Ge–N 1.84 Å, order 1.00"], "charges_e": ["Ge +0.33"], "dipole_D": 0.6, "symmetry_number": 1}, "SiH4": {"spin": "singlet", "reacting_bonds": ["Si–H 1.48 Å, order 0.96"], "charges_e": ["Si +0.29"], "dipole_D": 0.0, "symmetry_number": 12}}, "reaction_enthalpy_at_298_K_kJ_mol": {"ωB97M-V": 46.3, "PW6B95-D3(BJ)": 46.6, "PBE0-D3(BJ)": 45.7, "r²SCAN-D4": 45.7, "CCSD(T)": 41.5, "range": "5.1 kJ/mol, 11% of their mean size", "signs": "agree"}, "of_which_zero_point_kJ_mol": -1.3, "reaction_entropy_at_298_K_J_mol_K": -3.3, "ωB97M-V_reaction_free_energy_at_1_bar_kJ_mol": {"100 °C": 47.5, "200 °C": 47.7, "300 °C": 47.8, "400 °C": 47.9}, "paths": [{"whole_spin": "singlet", "tries": 128, "path": "The lowest found. A lower one may exist.", "stages": [{"saddle_between": "the reactants' complex and the products' complex, by descents in DFT", "imaginary_mode_cm-1": "339i", "enthalpy_over_the_free_reactants_at_298_K_kJ_mol": {"ωB97M-V": 139.8, "PW6B95-D3(BJ)": 135.6, "PBE0-D3(BJ)": 127.1, "r²SCAN-D4": 127.8, "CCSD(T)": 137.8, "range": "12.7 kJ/mol, 10% of their mean size", "signs": "agree"}, "of_which_zero_point_kJ_mol": 6.7, "entropy_at_298_K_J_mol_K": -162.0, "parting": ["Ge–H 1.83 Å, order 0.44", "Si–N 1.86 Å, order 0.74"], "forming": ["Ge–N 2.03 Å, order 0.57", "Si–H 1.78 Å, order 0.45"], "other_bonds_between_the_two": ["Ge–Si 2.92 Å, order 0.15"], "charge_on_the_first_reactants_atoms_e": -0.07, "structure_Å": "Ge 0.00 0.00 0.00; H -1.52 -0.69 0.75; H 1.25 0.96 -0.17; H 0.69 -1.32 0.41; H -0.69 0.02 -1.37; C -0.68 2.77 0.84; H -1.09 3.45 1.60; H 0.38 3.02 0.66; H -1.23 2.91 -0.10; N -0.79 1.37 1.27; C -0.14 1.17 2.58; H -0.63 1.79 3.35; H -0.22 0.11 2.88; H 0.93 1.45 2.52; Si -2.51 0.67 1.32; H -3.17 0.64 -0.01; H -3.08 1.96 1.91; H -2.97 -0.29 2.36"}]}], "rates": {"°C": [100, 200, 300, 400], "log10_rate_constant_cm3_per_molecule_and_s": {"ωB97M-V": [-34.4, -30.0, -27.2, -25.1], "PW6B95-D3(BJ)": [-33.8, -29.6, -26.8, -24.8], "PBE0-D3(BJ)": [-32.6, -28.6, -26.0, -24.1], "r²SCAN-D4": [-32.7, -28.7, -26.1, -24.2], "CCSD(T)": [-34.1, -29.8, -27.0, -25.0], "range": [1.8, 1.4, 1.2, 1.0]}, "ωB97M-V_log10_chance_per_collision": [-24.9, -20.6, -17.8, -15.8], "ωB97M-V_limited_at_300_°C_by": "a saddle", "ωB97M-V_tunnelling_factor_at_the_highest_saddle": [1.1, 1.0, 1.0, 1.0]}, "run_times": ["search over shapes, conformers and spins, with the learned potential OrbMol-v2, 4 runs (5 to 13 atoms): 10 to 21 s each on 4 vCPUs (AMD EPYC, Intel Xeon).", "ωB97X-D3(BJ) relaxations and vibrations, and single points in four functionals, in PySCF, 3 runs (5 to 13 atoms): 24 to 245 s each on 4 vCPUs (AMD EPYC).", "ωB97X-D3(BJ) relaxations and vibrations, and single points in four functionals, in PySCF (13 atoms): 267 s on 8 vCPUs (Intel Xeon).", "search for a reaction's path, with the learned potential OrbMol-v2, 2 runs (18 atoms): 347 to 505 s each on 16 vCPUs (AMD EPYC, Intel Xeon).", "ωB97X-D3(BJ) saddle search and vibrations, and single points in four functionals, in PySCF (18 atoms): 1,710 s on 8 vCPUs (Intel Xeon).", "CCSD(T) in a triple-zeta basis, and MP2 in that and a quadruple-zeta one, in PySCF (18 atoms): 2,042 s on 16 vCPUs (AMD EPYC).", "CCSD(T) in a triple-zeta basis, and MP2 in that and a quadruple-zeta one, in PySCF, 2 runs (5 atoms): 38 to 44 s each on 4 vCPUs (AMD EPYC).", "CCSD(T) in a triple-zeta basis, and MP2 in that and a quadruple-zeta one, in PySCF, 2 runs (13 atoms): 349 to 365 s each on 8 vCPUs (AMD EPYC)."]}